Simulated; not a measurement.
{"reaction": "HfI4 + H2O2 → Hf(OOH)I3 + HI", "what": "Protolysis in the gas: the OOH of H2O2 takes the place of I on Hf, and that leaves with its H.", "about": "One reaction of two uncharged molecules in the gas. The first is a precursor for atomic layer or chemical vapour deposition, a fragment of one or the product of its earlier exchanges, and the other a co-reactant, etchant, by-product or radical that it may meet. Such reactions run where doses overlap, and are only analogues of those on a surface. The reaction was listed by rule, so the same pair may react faster in another way, and its molecules may never have been made. Each is taken as a monomer, though some, such as BH3 and many of Al's, dimerise. Formulas show which atoms are joined, and no multiple bonds.", "method": {"program": "PySCF 2.15.1, in Gaussian basis sets with density fitting. Elements beyond Kr have scalar-relativistic core potentials, and lighter ones no relativity.", "search": "The learned potential OrbMol-v2 searched each molecule's shapes, conformers and spins. It sought the path from random guesses with the bonds half made, and by drawing the free molecules together, and followed each saddle down on both sides. Isomers of one complex are taken to interconvert freely.", "structures": "The lowest few forms of each molecule and the lowest path's saddles were relaxed in ωB97X-D3(BJ), in def2-TZVP with def2-SVP on C and H. So were that path's intermediates, and the reactants' complex and the deepest one where the potential binds them by over 34 kJ/mol, in one whole spin. That functional also gave the harmonic vibrations (by finite differences), the dipoles, the Mayer bond orders and the Hirshfeld charges, whose free atoms are spherical, spin-restricted Hartree–Fock ones.", "energies": "Single points on those structures in def2-TZVPD, with no counterpoise correction. ωB97M-V is the main method, and each molecule has the spin that is lowest in it. Open shells are unrestricted, and so is a singlet saddle, pair's complex or molecule with a partly filled d shell, where ωB97X-D3(BJ) finds that lower. Those states were tested for stability only in that functional, from which the others start. The d⁰ molecules of Cr, Ru and Os were tested too, unless a doubt says otherwise, but are taken as open shells only where all four functionals prefer that by 8 kJ/mol or more, since exact exchange favours it. Other singlet molecules are restricted and untested. r²SCAN has no exact exchange, and usually puts barriers too low. Spin–orbit coupling is left out, but for the levels of free O, OH and halogen atoms, which are from separate first-order PBE0 runs in our DFT code.", "CCSD(T)": "On restricted Hartree–Fock orbitals with a frozen core, in def2-TZVPP, plus MP2's change on going to def2-QZVPP. It isn't extrapolated to a complete basis. Transition metals' outer s and p shells, and the d shells of Ga to Br and In to I, are correlated in these valence bases with no counterpoise correction, which overbinds their saddles and complexes (by up to 26 kJ/mol, or 39%, in a few tests in MP2).", "thermal_terms": "Ideal gases at 1 bar, of rigid rotors with unscaled harmonic vibrations, each in one conformer. The entropy of modes under about 100 cm⁻¹ is damped by Grimme's formula. All the methods share these terms.", "rates": "Transition-state theory from the free reactants over each saddle, with Eckart's tunnelling. That is in series with their meeting, as hard spheres 5 Å across, and with the products' parting, by detailed balance with such a meeting (or for a single product, with its falling apart at kT/h). They're forward rates, in the limit of high pressure, with any complex in a steady state. An error of 10 kJ/mol changes one eightfold at 300 °C. The shared entropies' error can be tenfold too, and isn't in the spread."}, "known_errors": ["Against measurements on small molecules, ωB97M-V missed three of our five marks. Its reaction enthalpies are off by 7 kJ/mol on average (8%) in 27 cases with no transition metal, which passed, and by 20 (24%) in 14 with one, which missed. Its 16 rates of abstraction are off threefold on average, which passed. Its 12 other rates are off twentyfold, and their changes between like cases by 106%, which missed. The worst are its only two of transition metals: Ti(NMe2)4 with NH3 is ten million times too slow, for no known reason, and Fe(CO)4 with H2, which changes spin, 20,000 times too fast. Its 20 activation energies are off by 7 kJ/mol (42%), which missed. In that order CCSD(T), which lacks that Ti case, is off by 6%, 16%, elevenfold, eightfold and 21%. Four more cases have no calculated rate. Nearly all the rates are of silanes and germanes, and none is of Mo, W, Ru, Rh or Ir, nor of an exchange between centres, a silylation, an addition to an oxo or a transfer of O.", "In 47 random cases with a rate, most of them small, a separate search from other random starts gave one over ten times higher in 1 (2%), by 300,000 times, and over ten times lower in 2.", "DFT refines only the potential's lowest saddle for a stage, unless that fails. "], "molecules": {"HfI4": {"spin": "singlet", "reacting_bonds": ["Hf–I 2.64 Å, order 1.26"], "charges_e": ["Hf +0.39"], "dipole_D": 0.0, "symmetry_number": 12}, "H2O2": {"spin": "singlet", "reacting_bonds": ["H–O 0.97 Å, order 0.98"], "dipole_D": 1.85, "symmetry_number": 2}, "Hf(OOH)I3": {"spin": "singlet", "reacting_bonds": ["Hf–O 1.99 Å, order 0.93; summed over that group's 2 donor atoms, 1.32"], "charges_e": ["Hf +0.48"], "dipole_D": 2.14, "symmetry_number": 1}, "HI": {"spin": "singlet", "reacting_bonds": ["H–I 1.61 Å, order 0.99"], "dipole_D": 0.51, "symmetry_number": 1}}, "reaction_enthalpy_at_298_K_kJ_mol": {"ωB97M-V": -21.1, "PW6B95-D3(BJ)": -8.7, "PBE0-D3(BJ)": -5.1, "r²SCAN-D4": -23.3, "CCSD(T)": -16.3, "range": "18.2 kJ/mol, 122% of their mean size", "signs": "agree"}, "of_which_zero_point_kJ_mol": -11.3, "reaction_entropy_at_298_K_J_mol_K": 5.9, "ωB97M-V_reaction_free_energy_at_1_bar_kJ_mol": {"100 °C": -23.5, "200 °C": -24.5, "300 °C": -25.8, "400 °C": -27.2}, "paths": [{"whole_spin": "singlet", "tries": 208, "path": "The lowest found. A lower one may exist.", "stages": [{"saddle_between": "the reactants' complex and the products' complex, by descents in DFT", "imaginary_mode_cm-1": "611i", "enthalpy_over_the_free_reactants_at_298_K_kJ_mol": {"ωB97M-V": -1.5, "PW6B95-D3(BJ)": 2.4, "PBE0-D3(BJ)": 2.7, "r²SCAN-D4": -11.9, "CCSD(T)": -4.3, "range": "14.6 kJ/mol, of values near zero", "signs": "differ"}, "of_which_zero_point_kJ_mol": -9.8, "entropy_at_298_K_J_mol_K": -157.4, "parting": ["Hf–I 3.02 Å, order 0.47", "H–O 1.50 Å, order 0.19"], "forming": ["Hf–O 2.13 Å, order 0.60; summed over that group's 2 donor atoms, 0.97", "H–I 1.72 Å, order 0.73"], "charge_on_the_first_reactants_atoms_e": -0.03, "structure_Å": "Hf 0.00 0.00 0.00; I -1.49 0.22 2.19; I -1.86 0.26 -1.92; I 2.53 0.34 1.62; I 0.76 -2.53 -0.43; O 1.37 1.19 -1.35; H 0.88 1.50 -2.13; O 0.77 1.97 -0.27; H 1.83 1.65 0.74"}], "lowest_complexes_found": [{"what": "the reactants' complex", "enthalpy_over_the_free_reactants_at_298_K_kJ_mol": {"ωB97M-V": -59.2, "PW6B95-D3(BJ)": -54.7, "PBE0-D3(BJ)": -54.7, "r²SCAN-D4": -56.3, "range": "4.5 kJ/mol, 8% of their mean size", "signs": "agree"}, "entropy_at_298_K_J_mol_K": -142.5, "parting": ["Hf–I 2.70 Å, order 1.06", "H–O 0.98 Å, order 0.92"], "forming": ["Hf–O 2.36 Å, order 0.30; summed over that group's 2 donor atoms, 0.34", "H–I 2.59 Å, order 0.09"], "charge_on_the_first_reactants_atoms_e": -0.13}]}], "rates": {"°C": [100, 200, 300, 400], "log10_rate_constant_cm3_per_molecule_and_s": {"ωB97M-V": [-14.4, -14.3, -14.2, -14.1], "PW6B95-D3(BJ)": [-14.9, -14.7, -14.5, -14.3], "PBE0-D3(BJ)": [-14.9, -14.7, -14.5, -14.4], "r²SCAN-D4": [-13.0, -13.2, -13.3, -13.3], "CCSD(T)": [-14.1, -14.0, -14.0, -13.9], "range": [1.9, 1.5, 1.2, 1.1]}, "ωB97M-V_log10_chance_per_collision": [-5.0, -4.9, -4.9, -4.8], "ωB97M-V_limited_at_300_°C_by": "a saddle", "ωB97M-V_tunnelling_factor_at_the_highest_saddle": [1.1, 1.1, 1.1, 1.0]}, "run_times": ["search over shapes, conformers and spins, with the learned potential OrbMol-v2, 4 runs (2 to 7 atoms): 7 to 29 s each on 4 vCPUs (AMD EPYC, Intel Xeon).", "ωB97X-D3(BJ) relaxations and vibrations, and single points in four functionals, in PySCF, 2 runs (5 to 7 atoms): 308 to 421 s each on 8 vCPUs (AMD EPYC).", "ωB97X-D3(BJ) relaxations and vibrations, and single points in four functionals, in PySCF, 2 runs (2 to 4 atoms): 11 to 23 s each on 4 vCPUs (AMD EPYC).", "search for a reaction's path, with the learned potential OrbMol-v2, 2 runs (9 atoms): 196 to 225 s each on 16 vCPUs (AMD EPYC).", "ωB97X-D3(BJ) saddle search and vibrations, and single points in four functionals, in PySCF (9 atoms): 2,046 s on 16 vCPUs (AMD EPYC).", "ωB97X-D3(BJ) relaxation of a complex, its vibrations, and single points in four functionals, in PySCF (9 atoms): 971 s on 16 vCPUs (AMD EPYC).", "CCSD(T) in a triple-zeta basis, and MP2 in that and a quadruple-zeta one, in PySCF (9 atoms): 5,348 s on 32 vCPUs (AMD EPYC).", "CCSD(T) in a triple-zeta basis, and MP2 in that and a quadruple-zeta one, in PySCF, 2 runs (5 to 7 atoms): 1,367 to 1,391 s each on 16 vCPUs (AMD EPYC).", "CCSD(T) in a triple-zeta basis, and MP2 in that and a quadruple-zeta one, in PySCF, 2 runs (2 to 4 atoms): 5 to 10 s each on 4 vCPUs (AMD EPYC)."]}